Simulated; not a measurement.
{"series": "Core-level shifts of the host's atoms around a guest on a site of O next to Mo on a site of In in bixbyite In₂O₃", "what_changes": "the guest and the charge, and with them at times the shape or the kind of site", "about": "These values are gathered from the members' own records, and the series may have further members that aren't given here. A pair of members is compared in the methods that have both. The methods disagree on it if two put it in opposite orders, each by more than any stated margin, and it's otherwise too close to tell if one is within that margin. Signs are counted likewise. A percentage is null where the mean size is within the margin. Agreement between methods doesn't show that they're right.", "quantities": [{"quantity": "the O 1s shift of any O that is bonded to H, or else of the defect's own O, or else of the one whose bonds it changes most, or if our count of bonds finds none, of the one within 5.5 Å that has the largest initial-state shift, against its own site in the perfect crystal (or, if it's on none, the mean of the sites), in eV", "methods_and_checks": ["Each is a ΔSCF shift in VASP, with a whole core hole, on r²SCAN's structure in a cell of 160 sites, and is positive for a higher binding energy. A small v is a vacancy. This method missed its lab check: r²SCAN's shifts of hosts' atoms were a mean 56% off those measured for the same bonds at surfaces, at interfaces and in films, mostly too large at charged defects and too small at neutral ones, and its shifts of guests were 89% off. That of Si–H in silicon had the wrong sign, and no metal's line was checked."], "members": [{"member": "C_O–Mo_In(+1)", "note": "The O is on or near a site of its own, 2.0 Å from the nearest part of the defect, and has 1 Mo at 1.95 Å and 3 In at 2.26 to 2.38 Å. The site of In that holds Mo is of kind 2 of 2, which has 6 O at 2.13 to 2.23 Å in the perfect crystal.", "r²SCAN": 0.77, "HSE06": 0.78, "PBEsol": 0.74}, {"member": "C_O–Mo_In(+3)", "note": "The O is on or near a site of its own, 1.3 Å from the nearest part of the defect, and has 1 C at 1.34 Å and 2 In at 2.19 to 2.45 Å. The site of In that holds Mo is of kind 1 of 2, which has 6 O at 2.18 Å in the perfect crystal. With the hole the far atoms feel only part of the charge that they do of a hole in the perfect crystal (70% in r²SCAN, 69% in HSE06 and 68% in PBEsol). So some charge may have fallen towards that hole, or another final state may lie close by, and this shift is less sure.", "r²SCAN": 3.35, "HSE06": 3.48, "PBEsol": 3.15}], "agreement": {"margin": 0.1, "all methods": {"on_each_member's_sign": {"agree": 2, "disagree": 0}, "on_each_pair's_order": {"agree": 1, "disagree": 0}}, "HSE06 against r²SCAN": {"on_each_member's_sign": {"agree": 2, "disagree": 0}, "on_each_pair's_order": {"agree": 1, "disagree": 0}, "mean_difference": 0.07, "mean_absolute_difference_as_percent_of_the_mean_size": 3.4, "mean_absolute_difference_in_changes_between_members_as_percent_of_their_mean_size": 4.7}, "PBEsol against r²SCAN": {"on_each_member's_sign": {"agree": 2, "disagree": 0}, "on_each_pair's_order": {"agree": 1, "disagree": 0}, "mean_difference": -0.115, "mean_absolute_difference_as_percent_of_the_mean_size": 5.6, "mean_absolute_difference_in_changes_between_members_as_percent_of_their_mean_size": 6.6}}}]}